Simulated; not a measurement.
{"material": "P6₃/mmc Lu(10-11) on Pm-3m Ca₃SnO(110)", "family": "metals on semiconductors and insulators", "design": {"substrate": "Ca3SnO", "film": "Lu", "fit": 1}, "method": "One abrupt interface between two stoichiometric slabs in vacuum, at 0 K, with the film strained to the substrate. Indices are on the axes of each space group's standard setting. Each crystal was relaxed beforehand in r²SCAN+rVV10 in VASP. The learned potential PET-MAD ranked its faces and endings, and with D3 chose the arrangement, and but for magnetic metals and some other magnets set the film's thinning and inner displacements and each slab's far face, which DFT holds as they are. r²SCAN+rVV10 in our DFT code (PAW, 480 eV, dipole correction) relaxed up to 6 Å on each side of the interface, and the same atoms of each slab alone, for up to three pairs of endings. The values are those of the pair with the highest work of separation less the cost of its two cuts, which is the potential's less what the bare slabs gain in DFT. Band edges are those of the unstrained bulk crystals in HSE06, plus any spin–orbit shift from r²SCAN in VASP, lined up by the atoms' potentials in each slab's middle, and followed to the interface along any field there.", "check_against_measurements": {"summary": "The barriers were compared with published measurements on 249 pairs, whatever face was measured and with a pair's two barriers related by its measured gap, and were 0.45 eV off for electrons and 0.53 for holes (root mean square), with the largest misses on wide gaps. Their differences between two substrates under one metal beat predicting none, though for electrons only narrowly without the gaps of over 5 eV, but those between two metals on one substrate didn't: they were 0.44 eV off against 0.38, though 70% of those measured at 0.2 eV or more had the right sign. The works were compared with those of 62 pairs, mostly from liquid drops on ceramics or glass and then raised by 28% (the median by which the solid metals' calculated surface energies exceed their liquids' measured surface tensions), and were 0.76 J/m² too high on average, most of all on nitrides, SiC and diamond, and their differences were worse than predicting none (1.04 against 0.54 J/m²). The dipole is unchecked. Where two metals' barriers were calculated to differ by 0.65 eV or more, the measured difference was typically a third of that, so a ranking of metals is the calculation's, and may not hold in real contacts. The 25 electron barriers that were calculated at 0.6 eV or less, with 1.5 eV or more for holes, were 0.5 eV too low on average. About a fifth of the library was added after this comparison: most of its magnets, ordered alloys and semimetals, every crystal of over 24 atoms, and those with Pr, Nd or a noble gas. Eleven electron barriers with those metals, seven of them Cr's, were then 0.77 eV off, or 0.43 without Cr on BN, which was 2.2 eV too low. Three more were stopped unfinished.", "properties": {"electron barrier": {"bar": "missed, with an error in a change of substrate of 0.63 eV, against a bar of 0.40 and 1.31 for predicting no change", "least_change_taken_as_resolved": "0.65 eV"}, "hole barrier": {"bar": "missed, with an error in a change of substrate of 0.80 eV, against a bar of 0.40 and 1.71 for predicting no change", "least_change_taken_as_resolved": "0.8 eV"}}, "failed": {"a barrier's change between two metals on one substrate": "an error of 0.44 eV, against a bar of 0.40 and 0.38 for predicting no change", "work of separation": "an error in a change of 1.04 J/m², against a bar of 0.45 and 0.54 for predicting no change"}}, "known_limit": "Against measurements of liquid metals on crystals with a gap, this method's works of separation did worse than predicting no change. They are those of ideal, clean faces, and can be many times the measured ones, above all on diamond, SiC and nitrides. Where our DFT code holds a lanthanide's 4f shell in the core, it uses pslibrary's PAW files with an added f projector. That projector was set by agreement with VASP, so a repeat in VASP isn't wholly independent.", "warnings": ["The 4f electrons of Lu are held in the core, as for a trivalent atom, by pslibrary's PAW files with an added f projector that was set by agreement with VASP.", "Nothing tests how far the two crystals would react in time, or whether this interface could be grown. Other faces, endings or oxygen contents can give very different values."], "caution": "Some of these results are doubtful; see the notes after them.", "substrate": {"formula": "Ca3SnO", "space_group": "Pm-3m", "lattice_lengths_A": [4.809, 4.809, 4.809], "face": "(110)", "cells_in_the_ending": 1, "outer_planes_before_relaxing": "Ca, CaSnO at 1.7 Å (the cut goes through a plane of Ca₂, and leaves it partly filled, with Ca)", "on_the_relaxed_bare_face": "each element's outermost atom lies at a depth of 0.0 Å for Ca, 1.4 Å for O and 1.4 Å for Sn", "hse06_gap_eV": 0.24, "r2scan_rvv10_gap_without_spin_orbit_coupling_eV": 0.12, "spin_orbit_coupling_included": true, "bare_ionisation_energy_eV": 1.85, "bare_electron_affinity_eV": 1.61}, "film": {"formula": "Lu", "space_group": "P6_3/mmc", "lattice_lengths_A": [3.5, 3.5, 5.46], "face": "(10-11)", "cells_in_the_ending": 1, "outer_planes_before_relaxing": "Lu, Lu at 0.4 Å, Lu at 2.7 Å", "note": "The lattice lengths are the unstrained crystal's, and the bare levels the strained film's.", "bare_work_function_eV": 3.42}, "fit": "6 cells of Lu(10-11) on 4 of Ca₃SnO(110), with [1-10-1] along [1-11], in 130.8 Å² and 200 atoms; the film is strained by +2.1% and −2.3% in the plane and +0.2% along its normal", "values": {"electron_barrier_eV": 0.43, "hole_barrier_eV": -0.19, "work_of_separation_J_per_m2": 1.03, "shortest_distance_across_A": 3.03, "interface_dipole_eV": 1.38}, "standard_errors": {"electron_barrier_eV": 0.2, "hole_barrier_eV": 0.2, "interface_dipole_eV": 0.2}, "definitions": {"electron_barrier_eV": "The substrate's conduction edge less the Fermi level.", "hole_barrier_eV": "The Fermi level less the substrate's valence edge.", "work_of_separation_J_per_m2": "The energy to part the interface into two relaxed slabs, with the film still strained.", "shortest_distance_across_A": "The shortest distance between an atom of the substrate and one of the film.", "interface_dipole_eV": "How far joining raises the film's levels against the substrate's, from where a common vacuum level puts them.", "standard_errors": "Rough allowances for tied endings, a field in a slab, charge in r²SCAN's bands or a semimetal's gap on the k-mesh. They aren't statistical, and leave out the method's own error."}, "search": ["the learned potential PET-MAD, with D3's dispersion, relaxed 32 placings, and has a work of separation of 1.16 J/m² for this one", "Ca₃SnO ends, before relaxing and in one cell of its face, in Ca, CaSnO at 1.7 Å (the cut goes through a plane of Ca₂, and leaves it partly filled, with Ca)", "Lu ends, before relaxing and in one cell of its face, in Lu, Lu at 0.4 Å, Lu at 2.7 Å"], "other_endings": [], "bonding": "shortest distance across 3.03 Å (Lu–Ca, the film's atom first); contacts within 1.17 times their covalent radii and 0.7 Å of both atoms' shortest: Lu–Ca 15.3 per nm² at 3.03–4.15 Å, Lu–Sn 3.8 per nm² at 3.31–3.60 Å", "structure": {"cell_A": [[4.809, 6.801, 0.0], [-14.426, 6.801, 0.0], [0.0, 0.0, 50.4]], "symbols": "Ca Ca Sn O Ca Ca Ca Sn O Ca Ca Ca Sn O Ca Ca Ca Sn O Ca Ca Ca Sn O Ca Ca Ca Sn O Ca Ca Ca Sn O Ca Ca Ca Sn O Ca Ca Ca Sn O Ca Ca Ca Sn O Ca Ca Ca Sn O Ca Ca Ca Sn O Ca Ca Ca Sn O Ca Ca Ca Sn O Ca Ca Ca Sn O Ca Ca Ca Sn O Ca Ca Ca Sn O Ca Ca Ca Sn O Ca Ca Ca Sn O Ca Ca Ca Sn O Ca Ca Ca Sn O Ca Ca Ca Sn O Ca Ca Ca Sn O Ca Ca Ca Sn O Ca Ca Ca Sn O Ca Ca Ca Sn O Ca Ca Ca Sn O Ca Ca Ca Sn O Ca Lu Lu Lu Lu Lu Lu Lu Lu Lu Lu Lu Lu Lu Lu Lu Lu Lu Lu Lu Lu Lu Lu Lu Lu Lu Lu Lu Lu Lu Lu Lu Lu Lu Lu Lu Lu Lu Lu Lu Lu Lu Lu Lu Lu Lu Lu Lu Lu Lu Lu Lu Lu Lu Lu Lu Lu Lu Lu Lu Lu", "substrate_atoms": 140, "positions_from_the_learned_potential_A": [[-7.22, 12.25, 7.27], [-9.62, 10.11, 8.58], [-9.62, 6.73, 8.67], [-7.22, 10.4, 8.62], [-7.21, 8.42, 10.11], [-7.21, 11.82, 10.45], [-9.62, 6.83, 12.01], [-9.62, 10.16, 12.03], [-7.22, 6.8, 12.04], [-7.21, 11.9, 13.7], [-7.21, 8.5, 13.7], [-9.62, 10.2, 15.4], [-9.62, 6.8, 15.4], [-7.21, 10.2, 15.4], [-7.21, 8.5, 17.1], [-7.21, 11.9, 17.1], [-9.62, 6.8, 18.8], [-9.62, 10.2, 18.8], [-7.21, 6.8, 18.8], [-7.21, 11.9, 20.5], [-7.21, 8.5, 20.5], [-9.62, 10.2, 22.2], [-9.62, 6.8, 22.2], [-7.21, 10.2, 22.2], [-7.21, 8.5, 23.9], [-7.21, 11.9, 23.9], [-9.63, 6.8, 25.61], [-9.63, 10.13, 25.6], [-7.24, 6.78, 25.63], [-7.25, 11.76, 27.17], [-7.24, 8.38, 27.53], [-9.71, 9.91, 29.12], [-9.78, 6.72, 29.43], [-7.32, 10.24, 28.82], [-7.54, 11.88, 30.33], [-7.22, 5.44, 7.27], [-4.81, 10.11, 8.58], [-4.81, 6.73, 8.67], [-7.22, 3.6, 8.62], [-2.41, 8.42, 10.11], [-7.21, 5.02, 10.45], [-4.81, 6.83, 12.01], [-4.81, 10.16, 12.03], [-2.41, 6.8, 12.04], [-7.21, 5.1, 13.7], [-2.4, 8.5, 13.7], [-4.81, 10.2, 15.4], [-4.81, 6.8, 15.4], [-7.21, 3.4, 15.4], [-2.4, 8.5, 17.1], [-7.21, 5.1, 17.1], [-4.81, 6.8, 18.8], [-4.81, 10.2, 18.8], [-2.4, 6.8, 18.8], [-7.21, 5.1, 20.5], [-2.4, 8.5, 20.5], [-4.81, 10.2, 22.2], [-4.81, 6.8, 22.2], [-7.21, 3.4, 22.2], [-2.4, 8.5, 23.9], [-7.21, 5.1, 23.9], [-4.8, 6.83, 25.64], [-4.82, 10.18, 25.6], [-2.4, 6.81, 25.59], [-7.21, 4.97, 27.16], [-2.4, 8.44, 27.51], [-4.84, 10.06, 29.2], [-4.83, 6.76, 29.05], [-7.24, 3.51, 28.84], [-7.17, 5.13, 30.37], [2.4, 5.44, 7.27], [-0.0, 3.31, 8.58], [-9.62, 13.53, 8.67], [2.4, 3.6, 8.62], [-12.02, 8.42, 10.11], [2.4, 5.02, 10.45], [-0.0, 0.03, 12.01], [-0.0, 3.36, 12.03], [-12.02, 6.8, 12.04], [2.4, 5.1, 13.7], [-12.02, 8.5, 13.7], [0.0, 3.4, 15.4], [0.0, 0.0, 15.4], [2.4, 3.4, 15.4], [-12.02, 8.5, 17.1], [2.4, 5.1, 17.1], [0.0, 0.0, 18.8], [-0.0, 3.4, 18.8], [-12.02, 6.8, 18.8], [2.4, 5.1, 20.5], [-12.02, 8.5, 20.5], [-0.0, 3.4, 22.2], [0.0, 0.0, 22.2], [2.4, 3.4, 22.2], [-12.02, 8.5, 23.9], [2.4, 5.1, 23.9], [-0.01, 0.02, 25.61], [0.0, 3.37, 25.54], [-12.02, 6.77, 25.6], [2.36, 4.96, 27.08], [-12.06, 8.4, 27.44], [0.03, 3.21, 29.28], [-14.4, 6.83, 29.0], [2.4, 3.46, 28.78], [2.51, 5.24, 30.13], [-2.41, 5.44, 7.27], [-4.81, 3.31, 8.58], [-0.0, 6.73, 8.67], [-2.41, 3.6, 8.62], [-2.41, 1.62, 10.11], [-2.41, 5.02, 10.45], [-0.0, 6.83, 12.01], [-4.81, 3.36, 12.03], [2.4, 6.8, 12.04], [-2.4, 5.1, 13.7], [-2.4, 1.7, 13.7], [-4.81, 3.4, 15.4], [0.0, 6.8, 15.4], [-2.4, 3.4, 15.4], [-2.4, 1.7, 17.1], [-2.4, 5.1, 17.1], [0.0, 6.8, 18.8], [-4.81, 3.4, 18.8], [2.4, 6.8, 18.8], [-2.4, 5.1, 20.5], [-2.4, 1.7, 20.5], [-4.81, 3.4, 22.2], [0.0, 6.8, 22.2], [-2.4, 3.4, 22.2], [-2.4, 1.7, 23.9], [-2.4, 5.1, 23.9], [0.01, 6.87, 25.62], [-4.8, 3.39, 25.57], [2.41, 6.79, 25.57], [-2.33, 5.0, 27.13], [-2.35, 1.67, 27.47], [-4.73, 3.27, 29.1], [0.08, 6.83, 29.0], [-2.33, 3.56, 28.82], [-2.3, 5.32, 30.27], [-0.34, 1.81, 43.13], [-11.55, 9.64, 42.69], [0.62, 3.95, 40.66], [-10.59, 11.71, 40.18], [-12.07, 9.45, 38.03], [-0.83, 3.6, 37.59], [-11.04, 11.57, 35.55], [0.91, 2.21, 34.99], [-1.39, 3.38, 33.03], [1.75, 4.47, 32.95], [-7.55, 5.21, 43.13], [-4.34, 6.24, 42.69], [-6.59, 7.35, 40.66], [-3.37, 8.31, 40.18], [-4.85, 6.05, 38.03], [-8.04, 7.0, 37.59], [-4.0, 8.15, 35.44], [-6.36, 5.75, 34.91], [-8.68, 6.97, 32.69], [-5.25, 7.73, 32.17], [-1.14, 5.21, 43.13], [2.07, 6.24, 42.69], [-0.18, 7.35, 40.66], [-1.77, 1.51, 40.18], [1.56, 6.05, 38.03], [-1.63, 7.0, 37.59], [-2.33, 1.22, 35.28], [0.09, 5.66, 35.19], [-2.13, 6.77, 33.26], [0.86, 7.78, 32.12], [-8.35, 8.61, 43.13], [-5.14, 9.64, 42.69], [-7.4, 10.75, 40.66], [-8.98, 4.91, 40.18], [-5.65, 9.45, 38.03], [-8.84, 10.4, 37.59], [-9.48, 4.79, 35.56], [-7.11, 9.1, 34.97], [-9.4, 10.33, 32.96], [-5.83, 11.11, 32.76], [-1.94, 8.61, 43.13], [-3.54, 2.84, 42.69], [-5.79, 3.95, 40.66], [-2.57, 4.91, 40.18], [-4.05, 2.65, 38.03], [-7.24, 3.6, 37.59], [-3.15, 4.69, 35.56], [-0.65, 9.06, 35.08], [-2.87, 10.07, 33.08], [-4.54, 4.36, 32.71], [-9.15, 12.01, 43.13], [-10.75, 6.24, 42.69], [-13.01, 7.35, 40.66], [-9.79, 8.31, 40.18], [-11.26, 6.05, 38.03], [-0.02, 0.2, 37.59], [-10.34, 8.16, 35.31], [-7.86, 12.57, 34.85], [4.3, 6.87, 32.53], [-11.8, 8.07, 32.04]], "relaxed_positions_A": [[-7.22, 12.25, 7.27], [-9.62, 10.11, 8.58], [-9.62, 6.73, 8.67], [-7.22, 10.4, 8.62], [-7.21, 8.42, 10.11], [-7.21, 11.82, 10.45], [-9.62, 6.83, 12.01], [-9.62, 10.16, 12.03], [-7.22, 6.8, 12.04], [-7.21, 11.9, 13.7], [-7.21, 8.5, 13.7], [-9.62, 10.2, 15.4], [-9.62, 6.8, 15.4], [-7.21, 10.2, 15.4], [-7.21, 8.5, 17.1], [-7.21, 11.9, 17.1], [-9.62, 6.8, 18.8], [-9.62, 10.2, 18.8], [-7.21, 6.8, 18.8], [-7.21, 11.9, 20.5], [-7.21, 8.5, 20.5], [-9.62, 10.2, 22.2], [-9.62, 6.8, 22.2], [-7.21, 10.2, 22.2], [-7.21, 8.5, 23.9], [-7.21, 11.9, 23.9], [-9.62, 6.82, 25.58], [-9.62, 10.14, 25.59], [-7.24, 6.79, 25.62], [-7.23, 11.77, 27.17], [-7.23, 8.41, 27.54], [-9.69, 10.0, 29.05], [-9.73, 6.82, 29.53], [-7.28, 10.29, 28.84], [-7.48, 11.94, 30.35], [-7.22, 5.44, 7.27], [-4.81, 10.11, 8.58], [-4.81, 6.73, 8.67], [-7.22, 3.6, 8.62], [-2.41, 8.42, 10.11], [-7.21, 5.02, 10.45], [-4.81, 6.83, 12.01], [-4.81, 10.16, 12.03], [-2.41, 6.8, 12.04], [-7.21, 5.1, 13.7], [-2.4, 8.5, 13.7], [-4.81, 10.2, 15.4], [-4.81, 6.8, 15.4], [-7.21, 3.4, 15.4], [-2.4, 8.5, 17.1], [-7.21, 5.1, 17.1], [-4.81, 6.8, 18.8], [-4.81, 10.2, 18.8], [-2.4, 6.8, 18.8], [-7.21, 5.1, 20.5], [-2.4, 8.5, 20.5], [-4.81, 10.2, 22.2], [-4.81, 6.8, 22.2], [-7.21, 3.4, 22.2], [-2.4, 8.5, 23.9], [-7.21, 5.1, 23.9], [-4.81, 6.82, 25.63], [-4.82, 10.18, 25.62], [-2.4, 6.8, 25.58], [-7.21, 4.97, 27.15], [-2.42, 8.43, 27.5], [-4.82, 10.07, 29.18], [-4.83, 6.75, 29.04], [-7.23, 3.51, 28.82], [-7.15, 5.14, 30.36], [2.4, 5.44, 7.27], [-0.0, 3.31, 8.58], [-9.62, 13.53, 8.67], [2.4, 3.6, 8.62], [-12.02, 8.42, 10.11], [2.4, 5.02, 10.45], [-0.0, 0.03, 12.01], [-0.0, 3.36, 12.03], [-12.02, 6.8, 12.04], [2.4, 5.1, 13.7], [-12.02, 8.5, 13.7], [0.0, 3.4, 15.4], [0.0, 0.0, 15.4], [2.4, 3.4, 15.4], [-12.02, 8.5, 17.1], [2.4, 5.1, 17.1], [0.0, 0.0, 18.8], [0.0, 3.4, 18.8], [-12.02, 6.8, 18.8], [2.4, 5.1, 20.5], [-12.02, 8.5, 20.5], [0.0, 3.4, 22.2], [0.0, 0.0, 22.2], [2.4, 3.4, 22.2], [-12.02, 8.5, 23.9], [2.4, 5.1, 23.9], [-0.0, 0.02, 25.61], [0.0, 3.36, 25.55], [-12.01, 6.78, 25.6], [2.36, 4.97, 27.09], [-12.04, 8.4, 27.44], [0.02, 3.2, 29.17], [-14.41, 6.8, 29.0], [2.38, 3.46, 28.76], [2.48, 5.21, 30.17], [-2.41, 5.44, 7.27], [-4.81, 3.31, 8.58], [-0.0, 6.73, 8.67], [-2.41, 3.6, 8.62], [-2.41, 1.62, 10.11], [-2.41, 5.02, 10.45], [-0.0, 6.83, 12.01], [-4.81, 3.36, 12.03], [2.4, 6.8, 12.04], [-2.4, 5.1, 13.7], [-2.4, 1.7, 13.7], [-4.81, 3.4, 15.4], [0.0, 6.8, 15.4], [-2.4, 3.4, 15.4], [-2.4, 1.7, 17.1], [-2.4, 5.1, 17.1], [0.0, 6.8, 18.8], [-4.81, 3.4, 18.8], [2.4, 6.8, 18.8], [-2.4, 5.1, 20.5], [-2.4, 1.7, 20.5], [-4.81, 3.4, 22.2], [0.0, 6.8, 22.2], [-2.4, 3.4, 22.2], [-2.4, 1.7, 23.9], [-2.4, 5.1, 23.9], [0.0, 6.86, 25.59], [-4.81, 3.38, 25.58], [2.41, 6.79, 25.57], [-2.35, 5.0, 27.11], [-2.37, 1.65, 27.45], [-4.77, 3.28, 29.04], [0.06, 6.82, 29.04], [-2.34, 3.53, 28.77], [-2.34, 5.25, 30.22], [-0.41, 1.75, 43.29], [-11.62, 9.58, 42.85], [0.55, 3.89, 40.81], [-10.66, 11.65, 40.34], [-12.13, 9.39, 38.19], [-0.89, 3.54, 37.75], [-11.02, 11.5, 35.71], [0.91, 2.27, 35.09], [-1.34, 3.4, 33.09], [1.77, 4.76, 33.08], [-7.62, 5.15, 43.29], [-4.41, 6.18, 42.85], [-6.66, 7.29, 40.81], [-3.44, 8.25, 40.34], [-4.92, 5.99, 38.19], [-8.11, 6.94, 37.75], [-3.98, 8.11, 35.45], [-6.41, 5.7, 35.03], [-8.68, 6.93, 32.75], [-5.23, 7.78, 32.17], [-1.21, 5.15, 43.29], [2.0, 6.18, 42.85], [-0.25, 7.29, 40.81], [-1.84, 1.45, 40.34], [1.49, 5.99, 38.19], [-1.7, 6.94, 37.75], [-2.35, 1.13, 35.27], [0.02, 5.58, 35.36], [-2.0, 6.78, 33.2], [0.93, 8.03, 32.01], [-8.42, 8.55, 43.29], [-5.21, 9.58, 42.85], [-7.46, 10.69, 40.81], [-9.05, 4.85, 40.34], [-5.72, 9.39, 38.19], [-8.91, 10.34, 37.75], [-9.47, 4.75, 35.66], [-7.15, 9.09, 35.07], [-9.41, 10.33, 32.99], [-5.82, 11.12, 32.85], [-2.01, 8.55, 43.29], [-3.61, 2.78, 42.85], [-5.86, 3.89, 40.81], [-2.64, 4.85, 40.34], [-4.12, 2.59, 38.19], [-7.31, 3.54, 37.75], [-3.14, 4.69, 35.67], [-0.65, 9.06, 35.15], [-2.79, 10.09, 33.09], [-4.44, 4.52, 32.77], [-9.22, 11.95, 43.29], [-10.82, 6.18, 42.85], [-13.07, 7.29, 40.81], [-9.85, 8.25, 40.34], [-11.33, 5.99, 38.19], [-0.09, 0.14, 37.75], [-10.36, 8.11, 35.38], [-7.89, 12.52, 34.96], [4.4, 6.88, 32.57], [-11.79, 8.25, 32.07]], "largest_force_eV_per_A": 0.044}, "notes_on_the_results": {"warnings": ["Ca₃SnO's bare levels, and so the dipole, are those of its partly filled plane, and may be far from a real surface's. So may the line-up, where the crystals hardly bond.", "r²SCAN all but closes Ca₃SnO's gap, so its edges are less sure.", "The Fermi level has reached r²SCAN's own valence band, whose carriers hold it back, so the barriers are less sure. The edges are read just behind the relaxed atoms.", "A negative barrier's size isn't reliable, since the edges were corrected after the charge had settled, and the k-mesh misses the band's extremum. It means that there is little or no barrier, and that the other is about the gap."]}, "run_times": ["structure search with the learned potential PET-MAD and D3 (200 atoms): 268 s on 16 vCPUs (Intel Xeon).", "r²SCAN+rVV10 potentials and edges of a bulk crystal in our DFT code (5 atoms): 4 s on 16 vCPUs (AMD EPYC).", "HSE06 band edges of a bulk crystal in our DFT code (5 atoms): 8 s on 16 vCPUs (AMD EPYC).", "r²SCAN+rVV10 relaxation of a slab in our DFT code, 2 runs (60 to 200 atoms): 312 to 7,793 s each on 16 vCPUs (AMD EPYC, Intel Xeon).", "r²SCAN+rVV10 single point of a slab in our DFT code (200 atoms): 1,687 s on 60 vCPUs (Intel Xeon).", "r²SCAN+rVV10 relaxation of a slab in our DFT code (140 atoms): 329 s on 16 vCPUs (Intel Xeon).", "r²SCAN+rVV10 single point of a slab in our DFT code (140 atoms): 241 s on 16 vCPUs (Intel Xeon).", "r²SCAN+rVV10 single point of a slab in our DFT code (60 atoms): 332 s on 16 vCPUs (Intel Xeon)."]}